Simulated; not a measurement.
{"formula": "Fr2(HF2)F2", "space_group": "P4/mmm", "property": "relaxed structure and formation energy", "method": {"name": "r²SCAN", "program": "dft", "known_error": "On oxides and halides in our tests, it missed measured formation enthalpies by 0.07 eV per atom and volumes by 1% on average."}, "notes": ["DFT took every step of the relaxation. No distortion of lower symmetry was looked for, except any that an order of spins or orbitals brings, so the crystal may be unstable against one.", "The values with spin–orbit coupling rest on a further run, with no atom moved and the spins started along c. All the others leave it out.", "The hull is built from a list of measured and predicted phases of these elements, in the same method. Most of those were relaxed by a learned potential and then loosely by DFT, which in a few left the potential's cell as it was.", "A label such as Fr1 counts that element's sites, in the structure's order.", "The formation energy is relative to bcc Fr (a calculated form, as the solid has never been made), H₂ molecules and F₂ molecules.", "Nearly all the compounds of Fr from which the hull is built are copies of like elements' compounds, so a missing competing phase is likelier than usual.", "Francium has no stable isotope, so this crystal is radioactive.", "Its gap is called direct or indirect in the zone of the magnetic cell, which is twice as large as the crystal's primitive cell and folds its bands.", "Where the moments lie on non-metals, the gap in r²SCAN can be far narrower than a hybrid functional's.", "With spin–orbit coupling a gap in r²SCAN is usually too narrow, so it needn't be nearer the real one than the gap without.", "r²SCAN can choose the wrong magnetic order, or give one to a crystal that really has none."], "caution": "Some of these results are doubtful; see the notes after them.", "structure": {"cell": {"a": 4.367, "c": 8.246}, "sites": [["Fr", "1a", 0, 0, 0], ["Fr", "1d", 0.5, 0.5, 0.5], ["H", "1b", 0, 0, 0.5], ["F", "2g", 0, 0, 0.3634], ["F", "2h", 0.5, 0.5, 0.1199]], "relaxed_in": "r²SCAN", "before_relaxation": {"source": "a guess, made by putting other elements into another crystal's structure, with its cell estimated from like compounds, by learned potentials and a fit to DFT's volumes", "space_group": "P2/m", "cell": {"a": 5.437, "b": 4.729, "c": 7.379, "beta": 101.06}, "sites": [["Fr", "1a", 0, 0, 0], ["Fr", "1h", 0.5, 0.5, 0.5], ["H", "1c", 0, 0, 0.5], ["F", "2m", 0.1565, 0, 0.4135], ["F", "2n", 0.3592, 0.5, 0.0724]]}}, "values": {"formation_energy_eV_per_atom": -2.187, "energy_above_hull_meV_per_atom": 18, "band_gap_eV": 2.45, "gap_is_direct": true, "least_direct_gap_eV": 2.45, "density_g_per_cm3": 5.52, "volume_Å3_per_atom": 22.47, "magnetic_order": "antiferromagnetic", "kind_of_order_is_decided_in_this_method": true, "net_moment_μB_per_formula_unit": 0.0, "formation_energy_with_spin_orbit_eV_per_atom": -2.187, "band_gap_with_spin_orbit_eV": 2.35, "dimensions_of_bonding": 3, "is_polar": false, "nearest_neighbours_Å": {"H–F": 1.13, "F–F": 1.98, "Fr–F": 3.0}, "neighbours": {"Fr1": "10 F (2 at 3.00 and 8 at 3.24 Å)", "Fr2": "10 F (2 at 3.13 and 8 at 3.29 Å)", "H": "2 F at 1.13 Å (180° apart)", "F1": "1 H at 1.13 Å and 5 Fr (1 at 3.00 and 4 at 3.29 Å)", "F2": "1 F at 1.98 Å and 5 Fr (1 at 3.13 and 4 at 3.24 Å)"}, "lowest_mixture_of_other_formulas": [{"formula": "FrHF2", "space_group": "I4/mcm", "share_of_atoms": 0.571, "formation_energy_eV_per_atom": -2.365, "structure_is_by_analogy": true}, {"formula": "FrF2", "space_group": "I4/mmm", "share_of_atoms": 0.429, "formation_energy_eV_per_atom": -1.992, "structure_is_by_analogy": true}], "energy_above_that_mixture_meV_per_atom": 18}, "notes_on_the_results": {"notes": ["The crystal's relaxation began in space group P2/m with 7 atoms in the primitive cell, and ended within 0.03 Å of the higher symmetry of space group P4/mmm.", "Started from a learned potential's guess instead, DFT relaxes the crystal into another form, which isn't clearly lower.", "Another structure of this formula, one built by analogy with a form of Na₂HF₄, in space group P2/m, lies 38 meV per atom above the crystal."]}, "run_times": {"relaxation_and_ground_state": ["The learned potential PET-MAD, first guess at the structure, which DFT may not use (7 atoms): 18 s on 4 vCPUs (AMD EPYC).", "r²SCAN single point, 36 runs: from 7 s (7 atoms, 64 k-points, light settings) to 3.6 min (7 atoms, 140 k-points, spin-polarised, light settings) on 4 vCPUs (Intel Xeon), summing to 26 min.", "r²SCAN single point, 11 runs (spin-polarised, light settings): from 8 s (14 atoms, 70 k-points) to 41 s (28 atoms, 36 k-points) on 16 vCPUs, summing to 3.4 min.", "r²SCAN relaxation, 18 runs: from 14 s (7 atoms, 240 k-points, spin-polarised, 2 steps) to 2.5 min (14 atoms, 32 k-points, spin-polarised, 14 steps) on 16 vCPUs, summing to 18 min.", "r²SCAN relaxation, 2 runs (7 atoms, spin-polarised): 48 s (36 k-points, 4 steps) and 6.8 min (48 k-points, 26 steps) on 4 vCPUs (Intel Xeon).", "r²SCAN single point with band energies, 2 runs (14 atoms, 144 k-points, spin-polarised): 31 s (bands at 18 k-points) and 43 s (bands at 85 k-points) on 16 vCPUs (Intel Xeon).", "r²SCAN single point with band energies (14 atoms, 24 k-points, bands at 13 k-points, spin-polarised): 63 s on 4 vCPUs (Intel Xeon).", "r²SCAN+SOC single point with band energies, 2 runs (14 atoms, 24 k-points): 58 s (bands at 13 k-points) and 6.6 min (with a search for the band edges over many further k-points) on 16 vCPUs (Intel Xeon).", "Together these used 10 vCPU-hours."]}}